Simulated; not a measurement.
{"formula": "Y2Ir4AlSn3", "space_group": "P-4m2", "property": "Bader charges", "method": {"name": "r²SCAN, with Bader's analysis of the density", "program": "our DFT code", "known_error": "In our tests on over 100 crystals, our DFT code's and VASP's mean charges of an element differed by 0.01 e in the median, and by about 0.3 e at most, in perchlorates, where our DFT code's match a calculation with all the electrons."}, "notes": ["Sites are numbered by element in the order of the structure's list, and are given only where an element's atoms differ by 0.05 e or more.", "A Bader charge is not an oxidation state: in a salt it's usually smaller, and in an alloy it also counts how the atoms share the space.", "Our own script averages the atoms' charges, and gives any maximum of the density on a bond between two like atoms of a non-metal or metalloid to those atoms.", "Electrons between the atoms, as in an electride, count as an atom's unless the density has a maximum there.", "The values leave out spin–orbit coupling."], "structure": {"cell": {"a": 4.286, "c": 11.014}, "sites": [["Y", "2g", 0, 0.5, 0.2503], ["Ir", "1a", 0, 0, 0], ["Ir", "1b", 0.5, 0.5, 0], ["Ir", "2g", 0, 0.5, 0.6326], ["Al", "1c", 0.5, 0.5, 0.5], ["Sn", "1d", 0, 0, 0.5], ["Sn", "2g", 0, 0.5, 0.8656]], "relaxed_in": "r²SCAN", "starting_structure": "a guess, made by putting other elements into a known structure and scaling its cell"}, "values": {"mean_charges_e": {"Y": 1.84, "Ir": -1.72, "Al": 1.85, "Sn": 0.45}, "charges_of_unlike_sites_e": {"Ir1": -1.04, "Ir2": -1.05, "Ir3": -2.38, "Sn1": 0.51, "Sn2": 0.42}, "mean_basin_volumes_Å3": {"Y": 16.2, "Ir": 26.6, "Al": 7.5, "Sn": 18.6}}, "ground_state": {"method": "r²SCAN", "program": "our DFT code", "energy_above_hull_meV_per_atom": 161, "magnetic_order": "none"}, "run_times": {"this_property": ["Our DFT code, r²SCAN single point with Bader charges (10 atoms, 432 k-points): 37 s on 4 vCPUs (AMD EPYC)."]}}